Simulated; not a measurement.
{"formula": "PtAu3", "space_group": "I4/mmm", "property": "plasma frequency and Fermi velocity", "method": {"name": "r²SCAN", "program": "The DFT code and BoltzTraP2 26.3.1", "known_error": "In our tests on 28 metals, its plasma frequencies missed the measured ones by 13% in the median and were mostly too high, most of all in the magnets Fe and FeSn, at 1.7 and 2.6 times the measured."}, "notes": ["BoltzTraP2 interpolated the bands from 301 irreducible k-points. The sums over the Fermi surface are at 300 K, without spin–orbit coupling. The plasma frequency is Drude's, unscreened. All electrons are taken to have one mean free path λ, which isn't calculated. Correlations that make electrons heavier are left out."], "structure": {"cell": {"a": 4.165, "c": 7.798}, "sites": [["Pt", "2a", 0, 0, 0], ["Au", "2b", 0, 0, 0.5], ["Au", "4d", 0, 0.5, 0.25]], "relaxed_in": "r²SCAN", "starting_structure": "a guess, made by putting other elements into another crystal's structure, and relaxing or resizing it with learned potentials"}, "values": {"plasma_frequency_eV": 6.9, "rms_fermi_velocity_1e5_m_per_s": 10.6, "resistivity_times_mean_free_path_1e-16_ohm_m2": 11.2, "lowest_plasma_frequency_eV": 6.66, "highest_plasma_frequency_eV": 7.34, "resistivity_times_mean_free_path_along_best_axis_1e-16_ohm_m2": 9.64, "resistivity_times_mean_free_path_along_worst_axis_1e-16_ohm_m2": 12.2}, "ground_state": {"method": "r²SCAN", "program": "dft", "energy_above_hull_meV_per_atom": 28, "magnetic_order": "none"}, "notes_on_the_results": {"notes": ["The plasma frequency is 6.66 eV in the ab plane and 7.34 along c, with a root mean square of 6.90. On their own k-mesh, these sums have 0.27 states per eV and atom at the Fermi level.", "The resistivity times λ is 12.2 × 10⁻¹⁶ Ω m² in the ab plane and 9.64 along c, with a harmonic mean of 11.2."]}, "run_times": {"this_property": ["r²SCAN single point with band energies, 3 runs (4 atoms, 800 k-points): from 16 s (bands at 105 k-points) to 26 s (bands at 320 k-points) on 4 vCPUs (Intel Xeon), summing to 68 s.", "BoltzTraP2, band interpolation and Boltzmann transport, 2 runs (4 atoms, 4 bands): 9 s (105 irreducible k-points) and 13 s (301 irreducible k-points) on 4 vCPUs (AMD EPYC).", "Together these used 6.0 vCPU-minutes."]}}